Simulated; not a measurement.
{"material": "amorphous Si₇₈Sr₂₂ oxynitride with 18% N", "family": "silicate, aluminate and oxynitride glasses", "design": {"Al": 0, "Mg": 0, "Sr": 22, "La": 0, "Y": 0, "Sc": 0, "Ta": 0, "Ti": 0, "nitrogen": 18}, "nominal_atomic_percent": {"Si": 29.62, "Sr": 8.36, "O": 50.86, "N": 11.16}, "method": "One small cell of this glass, which a learned potential quenched from the melt. r²SCAN in the DFT code relaxed the atoms without spin, in a cell whose volume the potential had set, and HSE06 was run on the result. A gap lies between a cell's highest filled and lowest empty levels at Γ, so tail and defect states count. The formation energy is from the elements' crystals and O₂ and N₂ molecules, with no correction. The quench is many orders of magnitude faster than any real melt's, and the glass has no hydrogen or pores, so a deposited film may be denser or lighter. This composition may crystallise, unmix or lose nitrogen when it is really melted.", "check_against_measurements": "None of these values has been checked against measurements.", "atoms_in_the_cell": {"N": 10, "O": 42, "Si": 25, "Sr": 7}, "shows_crystalline_order": false, "formation_energy_ev_per_atom": -2.587, "r2scan_gap_ev": 3.684, "hse06_gap_ev": 4.58, "relaxation": {"converged": true, "steps": 8, "energy_change_ev": -0.146, "largest_force_left_ev_per_angstrom": 0.048}, "structure_from_the_learned_potential": {"cubic_cell_side_angstrom": 10.631, "positions_angstrom": {"N": [[0.186, 5.504, 5.209], [0.369, 9.981, 7.787], [3.662, 4.369, 1.292], [8.992, 2.248, 1.938], [5.786, 7.959, 10.226], [6.415, 3.269, 1.438], [1.517, 5.512, 2.641], [5.845, 6.023, 1.5], [5.722, 4.887, 9.556], [3.431, 7.321, 1.392]], "O": [[9.012, 9.79, 5.759], [4.189, 5.538, 6.321], [2.466, 7.44, 6.067], [7.546, 10.409, 9.352], [7.232, 2.524, 4.161], [6.463, 6.834, 7.836], [1.353, 10.261, 5.099], [2.738, 2.553, 10.143], [0.379, 1.644, 6.543], [0.491, 0.761, 2.869], [1.692, 5.763, 7.499], [6.698, 2.374, 8.966], [8.349, 1.232, 7.324], [5.61, 8.682, 2.348], [7.541, 9.498, 1.057], [3.987, 6.993, 8.477], [5.782, 0.272, 7.46], [1.794, 9.127, 2.742], [6.481, 9.984, 4.481], [4.412, 3.117, 7.634], [6.729, 3.792, 6.805], [8.645, 8.378, 7.914], [0.169, 3.298, 3.772], [9.621, 5.533, 1.308], [9.484, 3.519, 6.621], [3.961, 5.931, 3.681], [2.513, 4.112, 4.804], [1.088, 2.782, 1.43], [10.536, 7.794, 6.33], [3.159, 0.717, 3.451], [2.149, 9.598, 0.151], [7.491, 7.674, 5.598], [0.807, 7.451, 0.914], [5.25, 3.878, 4.687], [2.739, 0.658, 7.099], [8.033, 4.855, 4.847], [8.815, 5.91, 7.096], [1.277, 4.929, 0.027], [5.23, 10.519, 10.521], [6.614, 0.757, 2.422], [10.123, 2.319, 8.965], [8.191, 8.867, 3.336]], "Si": [[9.702, 2.125, 7.417], [6.823, 3.737, 5.174], [9.325, 4.933, 5.916], [6.534, 9.598, 10.403], [5.459, 4.537, 0.816], [2.09, 8.44, 1.276], [1.092, 4.594, 4.04], [5.17, 7.529, 1.231], [1.753, 10.563, 3.542], [5.795, 3.591, 8.23], [2.212, 3.645, 0.548], [5.53, 6.611, 9.134], [7.021, 0.889, 8.24], [1.252, 0.228, 6.624], [9.838, 9.089, 7.015], [3.979, 4.86, 4.863], [0.989, 6.666, 6.212], [7.799, 9.149, 4.926], [0.549, 5.866, 1.217], [7.842, 7.2, 7.137], [10.562, 2.262, 2.514], [6.881, 9.739, 2.617], [3.186, 6.451, 7.18], [3.211, 5.803, 2.221], [7.373, 2.267, 2.462]], "Sr": [[4.306, 1.44, 1.381], [7.934, 6.412, 2.79], [2.12, 3.064, 7.887], [4.695, 1.005, 5.455], [10.547, 0.112, 10.244], [3.689, 9.827, 8.827], [8.624, 3.681, 10.524]]}}, "structure_relaxed_by_dft": {"cubic_cell_side_angstrom": 10.631, "positions_angstrom": {"N": [[0.204, 5.457, 5.248], [0.352, 9.988, 7.768], [3.686, 4.4, 1.329], [9.012, 2.249, 1.944], [5.748, 7.981, 10.21], [6.435, 3.287, 1.444], [1.533, 5.521, 2.653], [5.852, 6.065, 1.523], [5.712, 4.888, 9.55], [3.414, 7.347, 1.38]], "O": [[9.031, 9.772, 5.71], [4.237, 5.543, 6.315], [2.467, 7.412, 6.042], [7.548, 10.417, 9.339], [7.232, 2.493, 4.168], [6.489, 6.872, 7.846], [1.347, 10.249, 5.118], [2.786, 2.605, 10.187], [0.366, 1.665, 6.53], [0.488, 0.767, 2.899], [1.727, 5.739, 7.5], [6.674, 2.361, 8.945], [8.32, 1.215, 7.291], [5.596, 8.731, 2.304], [7.562, 9.499, 1.02], [3.996, 6.992, 8.451], [5.766, 0.24, 7.458], [1.792, 9.137, 2.754], [6.507, 9.996, 4.426], [4.383, 3.101, 7.643], [6.701, 3.756, 6.783], [8.662, 8.394, 7.885], [0.184, 3.299, 3.798], [9.63, 5.499, 1.315], [9.462, 3.538, 6.746], [3.971, 6.008, 3.695], [2.56, 4.136, 4.791], [1.12, 2.812, 1.478], [10.539, 7.767, 6.321], [3.15, 0.721, 3.48], [2.089, 9.594, 0.148], [7.493, 7.692, 5.581], [0.763, 7.466, 0.947], [5.296, 3.949, 4.612], [2.71, 0.67, 7.119], [8.063, 4.813, 4.848], [8.81, 5.921, 7.082], [1.299, 4.946, 0.053], [5.23, 10.54, 10.517], [6.64, 0.756, 2.377], [10.095, 2.22, 8.988], [8.201, 8.841, 3.292]], "Si": [[9.688, 2.078, 7.433], [6.832, 3.715, 5.161], [9.329, 4.898, 5.938], [6.528, 9.615, 10.39], [5.47, 4.563, 0.861], [2.057, 8.458, 1.287], [1.124, 4.584, 4.045], [5.146, 7.559, 1.223], [1.749, 10.565, 3.559], [5.769, 3.57, 8.225], [2.23, 3.672, 0.597], [5.541, 6.619, 9.13], [7.001, 0.876, 8.218], [1.234, 0.25, 6.621], [9.852, 9.092, 6.974], [4.012, 4.9, 4.845], [0.997, 6.641, 6.233], [7.81, 9.149, 4.869], [0.546, 5.869, 1.23], [7.851, 7.221, 7.112], [10.586, 2.266, 2.526], [6.894, 9.742, 2.593], [3.21, 6.439, 7.158], [3.231, 5.838, 2.236], [7.388, 2.259, 2.452]], "Sr": [[4.3, 1.443, 1.398], [7.954, 6.386, 2.774], [2.095, 3.061, 7.968], [4.659, 0.973, 5.477], [10.339, 10.556, 10.207], [3.651, 9.837, 8.865], [8.64, 3.661, 10.507]]}}, "run_times": ["a learned potential's quench at 7 K/ps in LAMMPS, 4 melts to a run, 4 runs (395 to 398 atoms): 3,407 to 3,484 s each on 4 vCPUs (AMD EPYC).", "a learned potential's quench of 6 small cells in LAMMPS (84 atoms): 216 s on 4 vCPUs (AMD EPYC).", "r²SCAN relaxation, 6 runs (77 to 84 atoms): 22 to 93 s each on 16 vCPUs (AMD EPYC, Intel Xeon).", "r²SCAN single point, 6 runs (77 to 84 atoms): 6 to 8 s each on 16 vCPUs (AMD EPYC, Intel Xeon).", "HSE06 single point, 6 runs (77 to 84 atoms): 11 to 15 s each on 16 vCPUs (AMD EPYC)."]}